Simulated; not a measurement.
{"property": "energy of slip along a plane", "host": "TiO2", "host_structure": "rutile-type", "slip": "slip by [1 1 0] on (0 0 1)", "series": ["The slip by [1 1 0] on (0 0 1) in rutile-type crystals", "Slip in rutile-type TiO2"], "definition": "It's the generalised stacking-fault energy: the excess over the perfect crystal, for each unit of area, as the crystal above a plane slips on that below. Its highest value is the unstable fault energy, and isn't a dislocation's Peierls barrier. On the straight path the atoms and the cell relax only along the normal. Its second half mirrors its first. On the free path they also relax sideways, at right angles to the vector. No atom relaxes along the vector, and the plane keeps its smallest cell, so a lower route may exist. This slip was chosen for its wide gap and short vector, and needn't be one that the crystal uses. Where the plane has unlike gaps between its layers of atoms, the curve is for one of them, which the structure shows.", "method": "r²SCAN, with plane waves and PAW, in a leaning periodic cell of 42 atoms with no vacuum, and one slip plane in its 21 Å. The learned potential PET-MAD mapped 187 shifts, up to 2.3 Å to either side of the straight path. Its lowest route gave the free path's starts. The plane waves faded out smoothly about a cutoff of 540 eV, with Gaussian smearing of 0.05 eV, and energies are taken to zero width. It was relaxed on 6×6×2 (generalised) k-points, and its energy is on 10×10×2 (generalised). The DFT code's search for lower electronic states ran on each final structure, and included magnetic ones. HSE06, PBEsol and LDA repeated the highest points as single points on r²SCAN's structures, at 510, 510 and 510 eV. The structures were scaled by 0.998 for PBEsol and 0.990 for LDA, which brings the pure host to that functional's own volume. HSE06 took the coarser mesh, and its energies add r²SCAN's change from that to the finer one. There is no spin–orbit coupling, and no vibration or temperature. Neighbours are listed out to 2.38 Å, or to 1.22 times the nearest one's distance if that is more.", "known_errors": "The energy of slip hasn't been checked against measurements. Cells half as long again moved six curves' tops by 0.3% on average. A search on a wider grid, with about four times the points, found no lower unbroken path for any of 20 curves drawn at random.", "doubts": ["Some of these results are doubtful; see the notes after them."], "geometry_r2SCAN": {"vector_in_the_printed_cells_ang": [-4.596, -4.596, 0.0], "its_length_ang": 6.5, "gap_between_the_atomic_planes_ang": 1.477}, "straight_path": {"highest_energy_mJ_per_m2": {"r2SCAN": 3458, "HSE06": 3260, "PBEsol": 3213, "LDA": 3860}, "agreement": "The methods agree on the sign. They span 647, or 19% of their mean size.", "its_share_of_the_vector": 0.5, "steepest_slope_r2SCAN_GPa": 23.05, "curve_r2SCAN": {"share_of_the_vector": [0.062, 0.125, 0.188, 0.25, 0.312, 0.375, 0.438, 0.5], "energy_mJ_per_m2": [570, 1490, 2281, 2879, 3327, 3452, 3455, 3458], "restoring_stress_GPa": [21.56, 22.04, 16.73, 13.07, 7.95, 0.17, 0.08, 0.0], "expansion_along_the_normal_ang": [0.11, 0.36, 0.63, 0.82, 1.12, 3.56, 3.63, 3.61], "gap_on_the_mesh_eV": [2.32, 2.42, 2.37, 2.21, 2.14, 2.48, 2.48, 2.48], "shortest_distance_across_the_plane_ang": ["O–Ti 1.89", "O–Ti 1.92", "O–Ti 2.01", "O–Ti 2.17", "O–Ti 2.61", "O–O 4.93", "O–O 5.06", "O–O 5.13"]}, "at_the_highest_point_r2SCAN": {"on_the_coarser_mesh_mJ_per_m2": 3458, "nearest_inequivalent_atoms": [{"element": "Ti", "height_ang": -2.94, "neighbours_ang": "2 O at 1.756, 2 O at 2.012", "bader_charge_e": 2.23}, {"element": "O", "height_ang": -2.58, "neighbours_ang": "1 Ti at 1.781, 1 Ti at 2.012", "bader_charge_e": -1.14}, {"element": "O", "height_ang": 2.23, "neighbours_ang": "1 Ti at 1.781, 1 Ti at 2.012", "bader_charge_e": -1.14}, {"element": "Ti", "height_ang": 2.58, "neighbours_ang": "2 O at 1.756, 2 O at 2.012", "bader_charge_e": 2.23}, {"element": "Ti", "height_ang": 3.48, "neighbours_ang": "2 O at 1.781, 2 O at 2.006, 2 O at 2.185", "bader_charge_e": 2.32}, {"element": "O", "height_ang": 3.79, "neighbours_ang": "1 Ti at 1.756, 1 Ti at 2.006, 1 Ti at 2.103", "bader_charge_e": -1.13}], "cell_ang": [[4.596, 0.0, 0.0], [0.0, 4.596, 0.0], [-2.298, -2.298, 24.283]], "atoms_ang": ["Ti 2.298 2.298 -0.576", "O 3.698 0.898 -0.716", "O 0.898 3.698 -0.716", "Ti 0.000 0.000 0.636", "O 3.196 3.196 0.788", "O 1.400 1.400 0.788", "Ti 2.298 2.298 2.438", "O 3.698 0.898 2.249", "O 0.898 3.698 2.249", "Ti 0.000 0.000 3.560", "O 3.196 3.196 3.776", "O 1.400 1.400 3.776", "Ti 2.298 2.298 5.554", "O 3.698 0.898 5.236", "O 0.898 3.698 5.236", "Ti 0.000 0.000 6.449", "O 3.196 3.196 6.803", "O 1.400 1.400 6.803", "Ti 0.000 0.000 11.965", "O 1.400 3.196 11.611", "O 3.196 1.400 11.611", "Ti 2.298 2.298 12.860", "O 0.898 0.898 13.178", "O -0.898 -0.898 13.178", "Ti 0.000 0.000 14.854", "O 1.400 -1.400 14.639", "O -1.400 1.400 14.639", "Ti 2.298 2.298 15.976", "O 0.898 0.898 16.165", "O -0.898 -0.898 16.165", "Ti 0.000 0.000 17.778", "O 1.400 -1.400 17.626", "O -1.400 1.400 17.626", "Ti 2.298 2.298 18.991", "O 0.898 0.898 19.131", "O -0.898 -0.898 19.131", "Ti 0.000 0.000 20.730", "O 1.400 -1.400 20.600", "O -1.400 1.400 20.600", "Ti 2.298 2.298 21.967", "O 0.898 0.898 22.098", "O -0.898 -0.898 22.098"]}}, "free_path": "It leapt 3.2 Å sideways between two points, past a ridge that wasn't calculated, so it gives no barrier.", "perfect_crystal_r2SCAN": {"space_group": "P4_2/mnm (136)", "unstrained_cell_to_which_the_indices_refer": {"a_ang": 4.596, "b_ang": 4.596, "c_ang": 2.953, "alpha": 90.0, "beta": 90.0, "gamma": 90.0}, "bulk_modulus_at_fixed_shape_and_sites_GPa": 252, "unstrained_gap_eV": 2.22, "atoms": [{"element": "Ti", "neighbours_ang": "4 O at 1.947, 2 O at 1.980", "bader_charge_e": 2.38}, {"element": "O", "neighbours_ang": "2 Ti at 1.947, 1 Ti at 1.980", "bader_charge_e": -1.19}]}, "notes_on_the_results": {"doubts": ["A relaxation ended before it had converged.", "Bonds far from the fault changed by up to 0.09 Å (5%), so the crystal is soft or unstable, and the energy depends on the cell's height.", "On the straight path the crystal came apart at 0.38, 0.44 and 0.50 of the vector, so the energy there is that of two constrained faces, and no barrier to slip."]}, "run_times": ["r²SCAN relaxation of the perfect crystal, in the DFT code (6 atoms): 18 s on 8 vCPUs (AMD EPYC).", "a search of paths of slip on the learned potential PET-MAD (24 atoms): 97 s on 16 vCPUs (Intel Xeon).", "r²SCAN single points of the perfect crystal, in the DFT code (42 atoms): 52 s on 8 vCPUs (AMD EPYC).", "r²SCAN relaxations and single points along a slip, in the DFT code, 24 runs (42 atoms): 133 to 1,064 s each on 16 vCPUs (AMD EPYC, Intel Xeon).", "HSE06 single points on r²SCAN's structures, in the DFT code (42 atoms): 2,238 s on 16 vCPUs (Intel Xeon).", "PBEsol search for the perfect crystal's volume, in the DFT code (6 atoms): 9 s on 8 vCPUs (Intel Xeon).", "PBEsol single points on r²SCAN's structures, in the DFT code (42 atoms): 428 s on 16 vCPUs (Intel Xeon).", "LDA search for the perfect crystal's volume, in the DFT code (6 atoms): 8 s on 8 vCPUs (Intel Xeon).", "LDA single points on r²SCAN's structures, in the DFT code (42 atoms): 95 s on 16 vCPUs (AMD EPYC)."]}